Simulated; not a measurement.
{"subject": "Segregation of Si to the Σ9 (114)[1-10] symmetric tilt boundary of Rh (fcc)", "series": ["Guests at the Σ9 (114)[1-10] symmetric tilt boundary of Rh (fcc), in which the guest changes", "Si at the grain boundaries of Rh (fcc), in which the boundary changes", "Si at the Σ9 (114)[1-10] symmetric tilt boundary of fcc metals, in which the host changes"], "method": "Plane-wave PAW r²SCAN, at a cutoff of 450 eV, with no spin–orbit coupling, zero-point energy or entropy. The periodic cell has 216 sites and one guest for every 1.23 nm² of the boundary, 10.7 Å from its images. Its size is fixed, and its second boundary, whose atoms are held, is 12.3 Å away. The learned potential PET-MAD proposed forms at the boundary from 64 starts. r²SCAN relaxed 8 of those forms, mostly the likeliest to be lowest. The perfect crystal, in a cell of 108 sites, was searched likewise. The starts had the guest both on sites and in holes, and an atom that it replaces goes to the perfect crystal. A guest beside a vacancy wasn't tried, and a large one may lie lower there. Relaxations ran to 0.015 eV/Å, looser than the program's default, on 4 k-points with a Gaussian smearing of 0.25 eV. Each energy is a single point on 20 k-points, at a smearing of 0.15 eV, with a search for lower electronic states, extrapolated to no smearing. In those the program solves a few k-points and interpolates to the rest, which isn't its default, and the search's trials take a coarser mesh. The other cells' meshes are about as dense. The other methods are such single points on r²SCAN's lowest structures, scaled to their own volume of Rh: PBEsol (360 eV, lengths × 0.9943) and RPBE (360 eV, lengths × 1.0142). Neighbours are an element's atoms up to 1.25 times as far as its nearest. A segregation energy is a form's energy less that of the guest's lowest form in the perfect crystal, so a negative one means that the boundary binds it. Whether the guest would dissolve or precipitate isn't tested.", "known_errors": "In our tests on 14 cases in metals, twice the area moved the lowest segregation energy by 0.04 eV on average (6% of the mean size, and at most 0.20 eV), and the change in the work of separation by 0.05 eV on average (5% of the mean size, and at most 0.39 eV). Harder searches on other potentials found a form over 0.05 eV lower, in the bulk or at the boundary, in none of 40 random cases, and on the faces in 1 of 40.", "lab_check": "This sort missed its lab check, of segregation energies in metals. Differences between guests' enthalpies in one metal were off by 0.43 eV, or 139% of their measured size. The median of three of our higher-energy boundaries stood for a polycrystal. Ours is the lowest site's energy at 0 K, while a measurement is made hot, and averages over many sites.", "clean_boundary": {"method": "r²SCAN", "crystal": "fcc", "sigma": 9, "disorientation_deg": 38.94, "energy_J_m2": 1.258, "excess_volume_A": 0.16, "work_of_separation_J_m2": 4.35, "roomiest_hole_radius_A": 2.01, "roomiest_hole_radius_in_the_bulk_A": 1.9, "repeat_in_coincidence_cells": 1, "found_by": "A search of 1,774 trials on interatomic potentials, ranked by the learned PET-MAD, varied the grains' slide, the boundary's number of atoms and its repeat, at the crystal's composition. r²SCAN relaxed the lowest candidates, and this is the lowest of those that ended soundly, or the simplest that ties with it. Another form lies within 3% of its energy."}, "in_the_perfect_crystal": [{"form": "in place of Rh", "r²SCAN": {"site_without_the_guest": {"neighbours": "12 Rh at a mean 2.69 Å", "Voronoi_volume_A3": 13.7}, "guest_to_neighbours_A": {"Rh": [2.66, 2.66, 2.66, 2.66, 2.66, 2.66, 2.66, 2.66, 2.66, 2.66, 2.66, 2.66]}, "guest_Voronoi_volume_A3": 13.3, "largest_move_of_the_host_A": 0.03, "guest_Bader_charge_e": 0.66}}], "at_the_boundary": [{"form": "in place of Rh, 0.7 Å from the plane", "such_places_per_nm2": 6.53, "r²SCAN": {"site_without_the_guest": {"neighbours": "11 Rh at a mean 2.67 Å", "Voronoi_volume_A3": 13.9}, "guest_to_neighbours_A": {"Rh": [2.49, 2.49, 2.52, 2.55, 2.55, 2.57, 2.62, 2.62, 2.75, 2.76, 3.07]}, "guest_Voronoi_volume_A3": 13.3, "largest_move_of_the_host_A": 0.11, "guest_Bader_charge_e": 0.8, "segregation_energy_eV": -0.41}}, {"form": "in place of Rh, 2.2 Å from the plane", "such_places_per_nm2": 6.53, "r²SCAN": {"site_without_the_guest": {"neighbours": "11 Rh at a mean 2.65 Å", "Voronoi_volume_A3": 13.7}, "guest_to_neighbours_A": {"Rh": [2.49, 2.56, 2.59, 2.59, 2.59, 2.61, 2.61, 2.64, 2.64, 2.7, 2.7]}, "guest_Voronoi_volume_A3": 13.2, "largest_move_of_the_host_A": 0.07, "guest_Bader_charge_e": 0.75, "segregation_energy_eV": -0.36}}, {"form": "in place of Rh, 3.2 Å from the plane (the tightest site)", "such_places_per_nm2": 6.53, "r²SCAN": {"site_without_the_guest": {"neighbours": "11 Rh at a mean 2.64 Å", "Voronoi_volume_A3": 13.6}, "guest_to_neighbours_A": {"Rh": [2.48, 2.56, 2.56, 2.58, 2.58, 2.6, 2.6, 2.63, 2.65, 2.71, 2.71]}, "guest_Voronoi_volume_A3": 13.1, "largest_move_of_the_host_A": 0.12, "guest_Bader_charge_e": 0.75, "segregation_energy_eV": -0.32}}, {"form": "in place of Rh, 1.7 Å from the plane", "such_places_per_nm2": 6.53, "r²SCAN": {"site_without_the_guest": {"neighbours": "12 Rh at a mean 2.69 Å", "Voronoi_volume_A3": 13.7}, "guest_to_neighbours_A": {"Rh": [2.51, 2.51, 2.51, 2.51, 2.58, 2.58, 2.7, 2.73, 2.73, 2.77, 2.77, 3.07]}, "guest_Voronoi_volume_A3": 13.1, "largest_move_of_the_host_A": 0.12, "guest_Bader_charge_e": 0.74, "segregation_energy_eV": -0.31}}, {"form": "in place of Rh, on the plane", "such_places_per_nm2": 6.53, "r²SCAN": {"site_without_the_guest": {"neighbours": "12 Rh at a mean 2.71 Å", "Voronoi_volume_A3": 14.0}, "guest_to_neighbours_A": {"Rh": [2.46, 2.46, 2.47, 2.47, 2.59, 2.59, 2.76, 2.77, 2.8, 2.8]}, "guest_Voronoi_volume_A3": 13.4, "largest_move_of_the_host_A": 0.12, "guest_Bader_charge_e": 0.81, "segregation_energy_eV": -0.27}}, {"form": "in place of Rh, 1.1 Å from the plane", "such_places_per_nm2": 6.53, "r²SCAN": {"site_without_the_guest": {"neighbours": "12 Rh at a mean 2.72 Å", "Voronoi_volume_A3": 14.1}, "guest_off_that_site_A": 0.37, "guest_to_neighbours_A": {"Rh": [2.49, 2.49, 2.52, 2.52, 2.52, 2.53, 2.6, 2.73, 2.73]}, "guest_Voronoi_volume_A3": 13.5, "largest_move_of_the_host_A": 0.16, "guest_Bader_charge_e": 0.81, "segregation_energy_eV": -0.27}}, {"form": "in place of Rh, 2.2 Å from the plane (the roomiest site)", "such_places_per_nm2": 6.53, "r²SCAN": {"site_without_the_guest": {"neighbours": "13 Rh at a mean 2.81 Å", "Voronoi_volume_A3": 15.2}, "guest_off_that_site_A": 0.33, "guest_to_neighbours_A": {"Rh": [2.46, 2.46, 2.61, 2.61, 2.61, 2.61, 2.62, 2.78, 3.07, 3.07]}, "guest_Voronoi_volume_A3": 14.3, "largest_move_of_the_host_A": 0.26, "guest_Bader_charge_e": 0.75, "segregation_energy_eV": 0.12}}], "lowest_form": {"segregation_energy_eV": {"r²SCAN": -0.41, "PBEsol": -0.42, "RPBE": -0.4}, "agreement": "The methods agree on the sign. In r²SCAN, PBEsol and RPBE the boundary binds the guest. They span 0.02 eV, or 5% of the largest."}, "cohesion": {"method": "The cell is parted at the weakest cut that was found for the clean boundary (others may be as weak) by 13 Å of vacuum, with a dipole correction, and relaxed. The change in the work of separation is the guest's energy on the faces less that in its lowest form at the boundary (Rice and Wang's measure), so a positive one strengthens it and a negative one embrittles it. This is ideal brittle parting, with no plasticity, and it matters only as far as the guest gathers there. r²SCAN relaxed 4 of the potential's forms on the faces.", "lab_check": "This sort passed its lab check, of the sign of a guest's effect on cohesion in metals. Most of those measurements are loose, and the size of the change is unchecked.", "doubts": ["Some of these results are doubtful; see the notes after them."], "with_the_guest_in_its_lowest_form_on_or_just_under_either_face": {"form": "added, in the outermost plane of a face", "r²SCAN": {"guest_to_neighbours_A": {"Rh": [2.35, 2.35, 2.4, 2.4, 2.55]}, "largest_move_of_the_host_A": 0.13, "guest_Bader_charge_e": 0.76, "change_in_work_function_eV": 0.02, "segregation_energy_eV": -0.95}, "change_in_work_of_separation_eV_per_guest": {"r²SCAN": -0.54, "PBEsol": -0.51, "RPBE": -0.41}, "at_this_coverage": {"r²SCAN": {"J_m2": -0.07, "percent_of_the_clean_work": -1.6}}, "agreement": "The methods agree on the sign. In r²SCAN, PBEsol and RPBE it lowers the work of separation of the boundary. They span 0.13 eV, or 24% of the largest."}, "with_the_guest_left_where_that_cut_finds_it": {"form": "in place of Rh, 0.2 Å beneath the outermost plane of a face", "r²SCAN": {"site_without_the_guest": {"neighbours": "7 Rh at a mean 2.66 Å"}, "guest_to_neighbours_A": {"Rh": [2.41, 2.41, 2.47, 2.47, 2.64, 2.64, 3.01]}, "largest_move_of_the_host_A": 0.08, "guest_Bader_charge_e": 0.57, "change_in_work_function_eV": -0.02, "segregation_energy_eV": -0.92}, "change_in_work_of_separation_eV_per_guest": {"r²SCAN": -0.51, "PBEsol": -0.49, "RPBE": -0.37}, "at_this_coverage": {"r²SCAN": {"J_m2": -0.07, "percent_of_the_clean_work": -1.5}}, "agreement": "The methods agree on the sign. In r²SCAN, PBEsol and RPBE it lowers the work of this parting, which isn't the easiest. They span 0.14 eV, or 27% of the largest."}, "notes_on_the_results": {"doubts": ["In r²SCAN, on the faces, the cell without the guest is magnetic, which may be an artefact.", "So its faces are metastable, and the value of a guest that disturbs them is unsure by up to about 0.5 eV."]}}, "structure": {"about": "The lowest form at the boundary, relaxed in r²SCAN, in Å, from the guest outwards. The boundary is normal to z.", "cell": [[10.75, 0.0, 0.0], [5.375, 11.402, 0.0], [0.0, 0.0, 24.504]], "atoms": "Si 0.00 0.00 0.00; Rh -1.32 -1.26 1.69; Rh 1.33 -1.26 1.69; Rh 0.00 -0.33 -2.50; Rh 1.32 2.05 0.73; Rh -1.32 2.05 0.73; Rh 0.00 2.04 -1.56; Rh -1.34 -2.01 -1.01; Rh 1.34 -2.01 -1.01; Rh -2.75 0.03 -0.01; Rh 2.76 0.03 -0.01; Rh 0.00 0.89 2.94; Rh 0.00 -3.56 0.58; Rh -2.69 -0.35 -2.54; Rh 2.69 -0.35 -2.54; Rh -2.69 2.09 -1.58; Rh 2.69 2.09 -1.58; Rh -2.71 0.89 2.92; Rh 2.71 0.89 2.92; Rh -1.33 1.54 -3.78; Rh 1.34 1.54 -3.78; Rh 0.00 -2.95 -3.14; Rh 0.00 3.61 2.37; Rh 0.00 -1.61 4.01; Rh 0.00 4.35 -0.41; Rh -2.69 -3.55 0.59; Rh 2.69 -3.55 0.59; Rh -4.03 -1.34 1.74; Rh 4.03 -1.34 1.74; Rh -4.02 2.17 0.72; Rh 4.02 2.17 0.72; Rh -4.03 -2.08 -1.07; Rh 4.03 -2.08 -1.07; Rh -1.34 -3.61 2.88; Rh 1.34 -3.61 2.88; Rh -1.34 -1.08 -4.67; Rh 1.34 -1.08 -4.67; Rh -1.34 4.08 -2.71; Rh 1.34 4.08 -2.71; Rh -2.67 3.62 2.37; Rh 2.68 3.62 2.37; Rh -2.68 -2.96 -3.18; Rh 2.68 -2.96 -3.18; Rh -2.68 -1.62 4.02; Rh 2.69 -1.62 4.02; Rh -2.68 4.38 -0.43; Rh 2.69 4.38 -0.43; Rh -1.34 -4.81 -1.57; Rh 1.34 -4.81 -1.57; Rh 5.38 0.02 0.00; Rh -1.34 2.74 4.50; Rh 1.35 2.74 4.50; Rh -1.35 0.27 5.31; Rh 1.35 0.27 5.31; Rh -4.03 1.54 -3.78; Rh 4.03 1.54 -3.78; Rh -5.37 -0.36 -2.54; Rh 5.38 2.09 -1.58; Rh -1.35 -5.69 1.31; Rh 1.35 -5.69 1.31; Rh 0.00 0.82 -5.96; Rh 0.00 3.48 -4.97; Rh -4.03 -3.63 2.89; Rh 5.38 0.88 2.88; Rh -4.03 -1.07 -4.67; Rh 4.03 -1.07 -4.67; Rh 4.03 4.09 -2.71; Rh -5.37 -3.55 0.59; Rh -4.03 -4.83 -1.57; Rh 0.00 -4.16 5.09; Rh -2.69 0.83 -5.96; Rh 2.69 0.83 -5.96; Rh -4.03 2.74 4.50; Rh 4.03 2.74 4.50; Rh -2.69 3.48 -4.97; Rh 2.69 3.48 -4.97; Rh -1.34 -3.55 -5.45; Rh 1.34 -3.55 -5.45; Rh 4.03 0.28 5.31; Rh -4.03 0.28 5.31; Rh -1.34 5.34 3.85; Rh 1.34 5.34 3.85; Rh 0.00 -5.42 -3.98; Rh -1.34 -2.22 6.28; Rh 1.34 -2.22 6.28; Rh 5.38 3.62 2.38; Rh -5.37 -1.62 4.03; Rh -5.37 -2.96 -3.19; Rh 5.38 4.37 -0.42; Rh -4.04 -5.69 1.32; Rh -2.68 -4.16 5.09; Rh 2.69 -4.16 5.09; Rh 0.00 2.15 6.78; Rh 0.00 -1.67 -6.94; Rh -2.69 -5.42 -3.98; Rh 2.69 -5.42 -3.98; Rh 0.00 4.62 5.99; Rh 0.00 -0.32 7.58; Rh -2.69 2.15 6.78; Rh 2.69 2.15 6.78; Rh -2.69 -1.67 -6.93; Rh 2.69 -1.67 -6.94; Rh -4.03 -3.54 -5.46; Rh 4.03 5.34 3.85; Rh -4.03 -2.22 6.28; Rh -1.34 2.77 -7.15; Rh 4.03 -2.22 6.28; Rh 1.34 2.77 -7.15; Rh -2.69 4.63 5.99; Rh 2.69 4.63 5.99; Rh -2.69 -0.32 7.58; Rh 2.69 -0.32 7.58; Rh 5.38 0.83 -5.97; Rh 5.38 3.49 -4.97; Rh -6.72 -3.63 2.89; Rh 6.72 4.09 -2.71; Rh -1.34 0.22 -8.22; Rh 1.34 0.22 -8.22; Rh -1.34 5.39 -6.26; Rh 1.34 5.39 -6.26; Rh -6.72 -4.83 -1.56; Rh -5.37 -4.16 5.10; Rh -5.37 -5.42 -3.99; Rh -4.03 2.77 -7.15; Rh 4.03 2.77 -7.15; Rh 0.00 -4.13 -7.74; Rh -1.34 -4.87 7.28; Rh 1.34 -4.87 7.28; Rh -6.71 -5.69 1.32; Rh 5.38 2.16 6.78; Rh -5.37 -1.67 -6.94; Rh 0.00 -2.93 8.47; Rh -4.03 0.23 -8.22; Rh 4.03 0.23 -8.22; Rh 2.69 -4.13 -7.74; Rh -2.69 -4.13 -7.75; Rh 4.03 5.39 -6.26; Rh 5.38 4.63 5.98; Rh -1.34 4.03 8.26; Rh 1.35 4.03 8.26; Rh -5.37 -0.32 7.58; Rh 1.34 1.57 9.07; Rh -1.34 1.57 9.07; Rh -2.69 -2.93 8.47; Rh 2.69 -2.93 8.47; Rh -6.72 -3.54 -5.46; Rh 6.72 5.34 3.85; Rh 0.00 4.67 -8.39; Rh 0.00 2.23 -9.35; Rh -4.03 -4.87 7.28; Rh -1.34 -2.28 -9.37; Rh 1.34 -2.28 -9.37; Rh 1.34 -1.03 9.71; Rh -1.34 -1.04 9.71; Rh -2.69 4.67 -8.39; Rh 2.69 4.67 -8.39; Rh 2.69 2.23 -9.35; Rh -2.69 2.23 -9.35; Rh 4.03 4.03 8.26; Rh -4.03 1.57 9.06; Rh 4.03 1.57 9.06; Rh -5.37 -4.13 -7.74; Rh -5.37 -2.93 8.46; Rh -4.03 -2.27 -9.36; Rh 4.03 -2.27 -9.36; Rh 0.00 -0.07 -10.51; Rh -4.03 -1.04 9.71; Rh 4.03 -1.04 9.71; Rh 6.72 5.39 -6.26; Rh -2.69 -0.07 -10.51; Rh 2.69 -0.07 -10.51; Rh 0.00 -5.48 9.53; Rh 5.38 4.67 -8.39; Rh 5.37 2.23 -9.35; Rh -6.72 -4.87 7.28; Rh -1.34 -5.02 -9.87; Rh 1.35 -5.02 -9.87; Rh 0.00 0.68 11.18; Rh 0.00 3.43 10.68; Rh 1.34 -3.47 10.67; Rh -1.34 -3.47 10.67; Rh -2.69 -5.48 9.54; Rh 2.69 -5.48 9.54; Rh 6.72 4.03 8.26; Rh -2.69 0.68 11.18; Rh 2.69 0.68 11.18; Rh -2.69 3.43 10.69; Rh 2.69 3.43 10.69; Rh 0.00 4.29 -10.94; Rh -4.03 -5.02 -9.87; Rh -5.37 -0.07 -10.51; Rh -4.03 -3.47 10.67; Rh -1.34 2.15 -11.66; Rh 1.35 2.15 -11.66; Rh -2.69 4.29 -10.94; Rh 2.69 4.29 -10.94; Rh 0.00 -3.55 -11.53; Rh -5.37 -5.48 9.53; Rh -2.69 -3.55 -11.53; Rh 2.69 -3.55 -11.53; Rh -1.34 -1.41 -12.25; Rh 1.35 -1.41 -12.25; Rh 5.38 0.68 11.18; Rh 5.37 3.43 10.68; Rh -4.03 2.15 -11.66; Rh 4.03 2.15 -11.66; Rh 5.38 4.29 -10.94; Rh -6.72 -5.02 -9.87; Rh -4.03 -1.41 -12.25; Rh 4.03 -1.41 -12.25; Rh -6.72 -3.47 10.67; Rh -1.34 5.64 11.83; Rh 1.34 5.64 11.83; Rh -5.37 -3.55 -11.53; Rh 4.03 5.64 11.83; Rh 6.72 5.64 11.83"}, "run_times": ["relaxations with the learned potential PET-MAD, which propose the guest's sites, 3 runs (108 to 216 atoms): 167 to 554 s each on 16 vCPUs (AMD EPYC, Intel Xeon).", "r²SCAN relaxation, 3 runs (108 to 109 atoms): 100 to 210 s each on 8 vCPUs (AMD EPYC).", "r²SCAN single point, with a search for lower electronic states, in the DFT code, 5 runs (108 to 217 atoms): 33 to 317 s each on one H200.", "PBEsol stresses of the perfect crystal, for its lattice, in the DFT code (1 atoms): 6 s on 16 vCPUs (AMD EPYC).", "PBEsol single point, with a search for lower electronic states, in the DFT code, 2 runs (108 atoms): 144 to 191 s each on 8 vCPUs (AMD EPYC).", "RPBE stresses of the perfect crystal, for its lattice, in the DFT code (1 atoms): 5 s on 16 vCPUs (AMD EPYC).", "RPBE single point, with a search for lower electronic states, in the DFT code, 2 runs (108 atoms): 247 to 358 s each on 8 vCPUs (AMD EPYC).", "r²SCAN relaxation, 10 runs (216 to 217 atoms): 267 to 627 s each on 16 vCPUs (AMD EPYC).", "r²SCAN single point, with a search for lower electronic states, in the DFT code, 8 runs (216 atoms): 953 to 1,545 s each on 32 vCPUs (AMD EPYC, Intel Xeon).", "PBEsol single point, with a search for lower electronic states, in the DFT code, 5 runs (216 to 217 atoms): 35 to 55 s each on one H200.", "RPBE single point, with a search for lower electronic states, in the DFT code, 5 runs (216 to 217 atoms): 37 to 58 s each on one H200.", "r²SCAN relaxation, 6 runs (216 to 217 atoms): 40 to 97 s each on one H200."]}